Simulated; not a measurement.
{"formula": "Sc2Pd6Al", "space_group": "R-3m", "property": "plasma frequency and Fermi velocity", "method": {"name": "r²SCAN", "program": "The DFT code and BoltzTraP2 26.3.1", "known_error": "In our tests on 28 metals, its plasma frequencies missed the measured ones by 13% in the median and were mostly too high, most of all in the magnets Fe and FeSn, at 1.7 and 2.6 times the measured."}, "notes": ["BoltzTraP2 interpolated the bands from 1144 irreducible k-points. The sums over the Fermi surface are at 300 K, without spin–orbit coupling. The plasma frequency is Drude's, unscreened. All electrons are taken to have one mean free path λ, which isn't calculated. Correlations that make electrons heavier are left out."], "structure": {"cell": {"a": 5.513, "c": 17.13}, "sites": [["Sc", "6c", 0, 0, 0.2791], ["Pd", "18h", 0.1632, 0.8368, 0.5654], ["Al", "3a", 0, 0, 0]], "relaxed_in": "r²SCAN", "starting_structure": "a guess, made by putting other elements into a known structure and scaling its cell"}, "values": {"plasma_frequency_eV": 4.79, "rms_fermi_velocity_1e5_m_per_s": 6.91, "resistivity_times_mean_free_path_1e-16_ohm_m2": 15.3, "lowest_plasma_frequency_eV": 3.83, "highest_plasma_frequency_eV": 6.28, "resistivity_times_mean_free_path_along_best_axis_1e-16_ohm_m2": 9.06, "resistivity_times_mean_free_path_along_worst_axis_1e-16_ohm_m2": 23.3}, "ground_state": {"method": "r²SCAN", "program": "dft", "energy_above_hull_meV_per_atom": 142, "magnetic_order": "none"}, "notes_on_the_results": {"notes": ["The plasma frequency is 3.83 eV in the ab plane and 6.28 along c, with a root mean square of 4.79. On their own k-mesh, these sums have 0.31 states per eV and atom at the Fermi level.", "The resistivity times λ is 23.3 × 10⁻¹⁶ Ω m² in the ab plane and 9.06 along c, with a harmonic mean of 15.3."]}, "run_times": {"this_property": ["r²SCAN single point with band energies (9 atoms, 320 k-points, bands at 72 k-points): 16 s on 4 vCPUs (AMD EPYC).", "r²SCAN single point with band energies, 7 runs (9 atoms, 320 k-points): from 10 s (bands at 165 k-points) to 22 s (bands at 572 k-points) on 16 vCPUs (AMD EPYC), summing to 1.9 min.", "BoltzTraP2, band interpolation and Boltzmann transport, 4 runs (9 atoms, 7 bands): from 7 s (72 irreducible k-points) to 11 s (1,144 irreducible k-points) on 4 vCPUs (AMD EPYC), summing to 35 s.", "Together these used 33 vCPU-minutes."]}}